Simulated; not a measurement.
{"material": "P6/mmm ThNi₂(10-10) on R-3m RbNdSe₂(10-11)", "family": "metals on semiconductors and insulators", "design": {"substrate": "RbNdSe2", "film": "ThNi2", "fit": 1}, "method": "One abrupt interface between two stoichiometric slabs in vacuum, at 0 K, with the film strained to the substrate. Indices are on the axes of each space group's standard setting. Each crystal was relaxed beforehand in r²SCAN+rVV10 in VASP. The learned potential PET-MAD ranked its faces and endings, and with D3 chose the arrangement, and but for magnetic metals and some other magnets set the film's thinning and inner displacements and each slab's far face, which DFT holds as they are. r²SCAN+rVV10 in our DFT code (PAW, 480 eV, dipole correction) relaxed up to 6 Å on each side of the interface, and the same atoms of each slab alone, for up to three pairs of endings. The values are those of the pair with the highest work of separation less the cost of its two cuts, which is the potential's less what the bare slabs gain in DFT. Band edges are those of the unstrained bulk crystals in HSE06, plus any spin–orbit shift from r²SCAN in VASP, lined up by the atoms' potentials in each slab's middle, and followed to the interface along any field there.", "check_against_measurements": {"summary": "The barriers were compared with published measurements on 249 pairs, whatever face was measured and with a pair's two barriers related by its measured gap, and were 0.45 eV off for electrons and 0.53 for holes (root mean square), with the largest misses on wide gaps. Their differences between two substrates under one metal beat predicting none, though for electrons only narrowly without the gaps of over 5 eV, but those between two metals on one substrate didn't: they were 0.44 eV off against 0.38, though 70% of those measured at 0.2 eV or more had the right sign. The works were compared with those of 62 pairs, mostly from liquid drops on ceramics or glass and then raised by 28% (the median by which the solid metals' calculated surface energies exceed their liquids' measured surface tensions), and were 0.76 J/m² too high on average, most of all on nitrides, SiC and diamond, and their differences were worse than predicting none (1.04 against 0.54 J/m²). The dipole is unchecked. Where two metals' barriers were calculated to differ by 0.65 eV or more, the measured difference was typically a third of that, so a ranking of metals is the calculation's, and may not hold in real contacts. The 25 electron barriers that were calculated at 0.6 eV or less, with 1.5 eV or more for holes, were 0.5 eV too low on average. About a fifth of the library was added after this comparison: most of its magnets, ordered alloys and semimetals, every crystal of over 24 atoms, and those with Pr, Nd or a noble gas. Eleven electron barriers with those metals, seven of them Cr's, were then 0.77 eV off, or 0.43 without Cr on BN, which was 2.2 eV too low. Three more were stopped unfinished.", "properties": {"electron barrier": {"bar": "missed, with an error in a change of substrate of 0.63 eV, against a bar of 0.40 and 1.31 for predicting no change", "least_change_taken_as_resolved": "0.65 eV"}, "hole barrier": {"bar": "missed, with an error in a change of substrate of 0.80 eV, against a bar of 0.40 and 1.71 for predicting no change", "least_change_taken_as_resolved": "0.8 eV"}}, "failed": {"a barrier's change between two metals on one substrate": "an error of 0.44 eV, against a bar of 0.40 and 0.38 for predicting no change", "work of separation": "an error in a change of 1.04 J/m², against a bar of 0.45 and 0.54 for predicting no change"}}, "known_limit": "Against measurements of liquid metals on crystals with a gap, this method's works of separation did worse than predicting no change. They are those of ideal, clean faces, and can be many times the measured ones, above all on diamond, SiC and nitrides.", "warnings": ["The 4f electrons of Nd are held in the core, as for a trivalent atom, by pslibrary's PAW files with an added f projector that was set by agreement with VASP.", "In real RbNdSe₂, 4f levels can lie inside this gap, which may then be narrower, and neither code has them.", "Nothing tests how far the two crystals would react in time, or whether this interface could be grown. Other faces, endings or oxygen contents can give very different values."], "caution": "Some of these results are doubtful; see the notes after them.", "substrate": {"formula": "RbNdSe2", "space_group": "R-3m", "lattice_lengths_A": [4.344, 4.344, 23.773], "face": "(10-11)", "cells_in_the_ending": 2, "outer_planes_before_relaxing": "Rb, Se₂ at 0.9 Å, Nd₂ at 1.9 Å, Se₂ at 2.8 Å", "on_the_relaxed_bare_face": "each element's outermost atom lies at a depth of 0.0 Å for Rb, 0.9 Å for Se and 2.1 Å for Nd", "hse06_gap_eV": 2.51, "r2scan_rvv10_gap_without_spin_orbit_coupling_eV": 2.18, "spin_orbit_coupling_included": true, "bare_ionisation_energy_eV": 4.61, "bare_electron_affinity_eV": 2.1}, "film": {"formula": "ThNi2", "space_group": "P6/mmm", "lattice_lengths_A": [4.066, 4.066, 3.759], "face": "(10-10)", "cells_in_the_ending": 1, "outer_planes_before_relaxing": "Ni, Ni at 1.2 Å, Th at 2.3 Å", "on_the_relaxed_bare_face": "each element's outermost atom lies at a depth of 0.0 Å for Ni and 1.6 Å for Th", "note": "The lattice lengths are the unstrained crystal's, and the bare levels the strained film's.", "bare_work_function_eV": 4.74}, "fit": "9 cells of ThNi₂(10-10) on 4 of RbNdSe₂(10-11), with [1-216] along [1-210], in 139.4 Å² and 188 atoms; the film is strained by +1.8% and −0.4% in the plane and −0.5% along its normal", "values": {"electron_barrier_eV": 0.52, "hole_barrier_eV": 1.99, "work_of_separation_J_per_m2": 1.26, "shortest_distance_across_A": 2.33, "interface_dipole_eV": 2.13}, "standard_errors": {"work_of_separation_J_per_m2": 0.03, "electron_barrier_eV": 0.06, "hole_barrier_eV": 0.06, "interface_dipole_eV": 0.18, "shortest_distance_across_A": 0.01}, "definitions": {"electron_barrier_eV": "The substrate's conduction edge less the Fermi level.", "hole_barrier_eV": "The Fermi level less the substrate's valence edge.", "work_of_separation_J_per_m2": "The energy to part the interface into two relaxed slabs, with the film still strained.", "shortest_distance_across_A": "The shortest distance between an atom of the substrate and one of the film.", "interface_dipole_eV": "How far joining raises the film's levels against the substrate's, from where a common vacuum level puts them.", "standard_errors": "Rough allowances for tied endings, a field in a slab, charge in r²SCAN's bands or a semimetal's gap on the k-mesh. They aren't statistical, and leave out the method's own error."}, "search": ["the learned potential PET-MAD, with D3's dispersion, relaxed 48 placings of 3 pairs of endings, and has a work of separation of 1.33 J/m² for this one", "RbNdSe₂(10-11) is made neutral by a partly filled outer plane, and ends, before relaxing and in 2 cells of its face, in Rb, Se₂ at 0.9 Å, Nd₂ at 1.9 Å, Se₂ at 2.8 Å", "ThNi₂ ends, before relaxing and in one cell of its face, in Ni, Ni at 1.2 Å, Th at 2.3 Å", "the potential has no spin, and was given La in place of Nd"], "other_endings": ["in the same DFT with ThNi₂ ending in Ni, Th at 1.2 Å, Ni at 2.3 Å, which ranks 0.02 J/m² behind: electron barrier 0.40 eV, hole barrier 2.11 eV, dipole +1.77 eV and work of separation 1.19 J/m², with a bare work function of 4.27 eV for ThNi₂ and Ni–Se nearest across (its joined cell's furthest atom, of Ni, moved 2.28 Å; less sure, for a rearranged joined cell)", "in the same DFT with ThNi₂ ending in Th, Ni at 1.2 Å, Ni at 2.3 Å, which ranks 0.65 J/m² behind: electron barrier 0.18 eV, hole barrier 2.33 eV, dipole +0.77 eV and work of separation 0.65 J/m², with a bare work function of 3.05 eV for ThNi₂ and Th–Se nearest across (its joined cell's furthest atom, of Rb, moved 1.21 Å; less sure, for charge in r²SCAN's own bands and a rearranged joined cell)", "another pair of endings ties with the first, in this ranking or in the potential's alone, so its values could have come first"], "bonding": "shortest distance across 2.33 Å (Ni–Se, the film's atom first); contacts within 1.17 times their covalent radii and 0.7 Å of both atoms' shortest: Ni–Se 10.0 per nm² at 2.33–2.57 Å, Ni–Nd 7.2 per nm² at 2.72–3.57 Å, Ni–Rb 2.9 per nm² at 2.99–3.41 Å, Th–Rb 0.7 per nm² at 3.58 Å", "structure": {"cell_A": [[-8.688, 0.0, 0.0], [4.344, -16.046, 0.0], [0.0, 0.0, 44.8]], "symbols": "Rb Se Se Nd Nd Se Se Rb Rb Se Se Nd Nd Se Se Rb Rb Se Se Nd Nd Se Se Rb Rb Se Se Nd Nd Se Se Rb Rb Se Se Nd Nd Se Se Rb Rb Se Se Nd Nd Se Se Rb Rb Se Se Nd Nd Se Se Rb Rb Se Se Nd Nd Se Se Rb Rb Se Se Nd Nd Se Se Rb Rb Se Se Nd Nd Se Se Rb Th Ni Ni Th Ni Ni Th Ni Ni Th Ni Ni Th Ni Ni Th Ni Ni Th Ni Ni Th Ni Ni Th Ni Ni Th Ni Ni Th Ni Ni Th Ni Ni Th Ni Ni Th Ni Ni Th Ni Ni Th Ni Ni Th Ni Ni Th Ni Ni Th Ni Ni Th Ni Ni Th Ni Ni Th Ni Ni Th Ni Ni Th Ni Ni Th Ni Ni Th Ni Ni Th Ni Ni Th Ni Ni Th Ni Ni Th Ni Ni Th Ni Ni Th Ni Ni Th Ni Ni Th Ni Ni Th Ni Ni Th Ni Ni", "substrate_atoms": 80, "positions_from_the_learned_potential_A": [[-2.21, -2.8, 6.73], [-0.04, -0.47, 7.66], [-4.31, -0.4, 7.61], [-4.36, -6.98, 8.76], [0.02, -6.9, 8.81], [-2.2, -4.95, 9.6], [-6.49, -5.02, 9.66], [0.04, -2.47, 10.45], [-4.38, -2.46, 10.44], [-4.33, -7.96, 11.5], [-0.01, -7.97, 11.51], [-2.17, -6.07, 12.46], [-6.52, -6.07, 12.46], [-0.0, -4.28, 13.44], [-4.34, -4.28, 13.44], [-6.52, -1.76, 14.31], [-2.17, -1.76, 14.31], [-2.17, -7.27, 15.19], [-6.52, -7.27, 15.19], [-0.0, -5.48, 16.17], [-4.34, -5.48, 16.17], [-6.52, -3.69, 17.16], [-2.17, -3.69, 17.16], [-4.34, -1.18, 18.03], [-0.0, -1.18, 18.03], [-0.0, -6.68, 18.9], [-4.34, -6.68, 18.9], [-6.54, -4.9, 19.95], [-2.22, -4.82, 19.87], [-4.42, -3.06, 21.1], [-0.03, -3.12, 21.01], [-2.05, -0.51, 21.76], [-6.66, -0.58, 21.62], [-6.75, -6.27, 22.85], [-2.26, -6.22, 22.4], [-4.44, -4.65, 23.73], [-0.28, -4.46, 23.73], [-1.76, -1.95, 24.77], [-6.84, -3.1, 25.3], [-4.89, -0.59, 24.45], [-0.03, -10.83, 6.73], [2.13, -8.49, 7.66], [-2.13, -8.42, 7.61], [-2.19, -15.0, 8.76], [2.19, -14.92, 8.81], [-0.02, -12.98, 9.6], [-4.32, -13.05, 9.66], [2.22, -10.5, 10.45], [-2.21, -10.48, 10.44], [-2.16, -15.99, 11.5], [2.16, -15.99, 11.51], [-0.0, -14.09, 12.46], [-4.34, -14.09, 12.46], [2.17, -12.3, 13.44], [-2.17, -12.3, 13.44], [-4.34, -9.79, 14.31], [-0.0, -9.79, 14.31], [-0.0, -15.29, 15.19], [-4.34, -15.29, 15.19], [2.17, -13.5, 16.17], [-2.17, -13.5, 16.17], [-4.34, -11.72, 17.16], [-0.0, -11.72, 17.16], [-2.17, -9.2, 18.03], [2.17, -9.2, 18.03], [2.17, -14.7, 18.9], [-2.17, -14.7, 18.9], [-4.32, -12.9, 19.98], [0.04, -12.88, 19.93], [-2.14, -11.07, 21.0], [2.23, -11.22, 21.13], [0.11, -8.71, 21.66], [-4.47, -8.65, 21.81], [-4.13, -14.17, 22.75], [0.11, -14.13, 22.62], [-1.99, -12.35, 23.78], [2.35, -12.68, 24.0], [0.73, -10.38, 25.28], [-4.14, -10.34, 24.7], [-1.54, -8.15, 24.72], [-5.18, -9.3, 38.07], [-4.46, -11.97, 37.43], [-3.49, -10.19, 36.06], [2.54, -11.08, 34.82], [3.26, -13.76, 33.72], [-4.46, -11.98, 32.57], [-5.19, -9.3, 31.4], [-4.56, -11.93, 30.25], [-3.41, -10.18, 29.22], [2.62, -10.99, 27.73], [3.13, -13.88, 26.81], [-4.04, -12.39, 25.87], [-3.24, -5.73, 38.07], [-2.53, -8.4, 37.43], [-1.55, -6.62, 36.06], [-4.22, -7.51, 34.82], [-3.5, -10.19, 33.72], [-2.53, -8.41, 32.57], [-3.26, -5.74, 31.4], [-2.39, -8.33, 30.27], [-1.29, -6.77, 28.85], [-4.11, -7.58, 28.14], [-3.35, -10.19, 26.89], [-4.69, -8.31, 25.74], [-1.31, -2.17, 38.07], [-0.6, -4.84, 37.43], [0.38, -3.06, 36.06], [-2.29, -3.95, 34.82], [-1.57, -6.63, 33.72], [-0.6, -4.84, 32.57], [-1.33, -2.17, 31.4], [-0.49, -5.01, 30.22], [0.37, -3.18, 28.99], [-2.41, -3.97, 28.32], [-1.54, -5.79, 26.7], [-2.59, -3.96, 25.66], [-3.73, -14.65, 38.07], [-7.35, -1.27, 37.43], [-2.04, -15.54, 36.06], [-0.36, -0.38, 34.82], [0.36, -3.06, 33.72], [-7.36, -1.28, 32.57], [-3.74, -14.65, 31.4], [-7.45, -1.33, 30.25], [-2.0, -15.52, 29.2], [-0.53, -0.48, 28.06], [-0.24, -3.48, 26.56], [-8.26, -1.19, 25.6], [-1.8, -11.08, 38.07], [-1.08, -13.75, 37.43], [-0.11, -11.97, 36.06], [-2.77, -12.86, 34.82], [-2.05, -15.54, 33.72], [-1.09, -13.76, 32.57], [-1.81, -11.08, 31.4], [-0.97, -13.69, 30.24], [0.03, -11.96, 28.98], [-2.81, -12.88, 28.18], [-2.56, -15.72, 26.91], [-3.93, -14.73, 25.22], [0.13, -7.52, 38.07], [0.85, -10.19, 37.43], [1.82, -8.4, 36.06], [-0.84, -9.3, 34.82], [-0.12, -11.97, 33.72], [0.84, -10.19, 32.57], [0.12, -7.52, 31.4], [0.94, -10.18, 30.22], [1.79, -8.33, 28.99], [-0.72, -9.41, 27.99], [-1.8, -13.75, 26.02], [-0.25, -12.07, 26.59], [-6.62, -3.95, 38.07], [-5.9, -6.62, 37.43], [-4.93, -4.84, 36.06], [1.09, -5.73, 34.82], [1.81, -8.41, 33.72], [-5.91, -6.63, 32.57], [-6.64, -3.95, 31.4], [-5.94, -6.54, 30.2], [-5.12, -4.81, 28.8], [1.29, -5.69, 27.44], [1.75, -8.54, 26.62], [-6.2, -6.66, 25.16], [-4.69, -0.38, 38.07], [-3.97, -3.05, 37.43], [-3.0, -1.27, 36.06], [-5.67, -2.17, 34.82], [-4.95, -4.84, 33.72], [-3.98, -3.06, 32.57], [-4.71, -0.39, 31.4], [-4.15, -3.08, 30.26], [-3.21, -1.17, 29.07], [-5.85, -2.03, 28.04], [-4.09, -5.92, 26.25], [-4.87, -3.7, 26.46], [1.58, -12.86, 38.07], [2.3, -15.53, 37.43], [3.27, -13.75, 36.06], [0.61, -14.65, 34.82], [-3.02, -1.28, 33.72], [2.29, -15.54, 32.57], [1.57, -12.87, 31.4], [2.23, -15.5, 30.25], [3.05, -13.65, 29.1], [0.54, -14.64, 27.73], [-3.11, -1.7, 26.76], [2.66, -15.89, 25.78]], "relaxed_positions_A": [[-2.21, -2.8, 6.73], [-0.04, -0.47, 7.66], [-4.31, -0.4, 7.61], [-4.36, -6.98, 8.76], [0.02, -6.9, 8.81], [-2.2, -4.95, 9.6], [-6.49, -5.02, 9.66], [0.04, -2.47, 10.45], [-4.38, -2.46, 10.44], [-4.33, -7.96, 11.5], [-0.01, -7.97, 11.51], [-2.17, -6.07, 12.46], [-6.52, -6.07, 12.46], [0.0, -4.28, 13.44], [-4.34, -4.28, 13.44], [-6.52, -1.76, 14.31], [-2.17, -1.76, 14.31], [-2.17, -7.27, 15.19], [-6.52, -7.27, 15.19], [0.0, -5.48, 16.17], [-4.34, -5.48, 16.17], [-6.52, -3.69, 17.16], [-2.17, -3.69, 17.16], [-4.34, -1.18, 18.03], [0.0, -1.18, 18.03], [0.0, -6.68, 18.9], [-4.34, -6.68, 18.9], [-6.55, -4.91, 19.91], [-2.21, -4.85, 19.84], [-4.41, -3.12, 21.04], [-0.04, -3.13, 20.91], [-2.06, -0.52, 21.71], [-6.67, -0.6, 21.6], [-6.8, -6.23, 22.74], [-2.24, -6.19, 22.37], [-4.45, -4.71, 23.63], [-0.27, -4.38, 23.62], [-1.76, -1.96, 24.68], [-6.83, -3.17, 25.18], [-4.89, -0.62, 24.39], [-0.03, -10.83, 6.73], [2.13, -8.49, 7.66], [-2.13, -8.42, 7.61], [-2.19, -15.0, 8.76], [2.19, -14.92, 8.81], [-0.02, -12.98, 9.6], [-4.32, -13.05, 9.66], [2.22, -10.5, 10.45], [-2.21, -10.48, 10.44], [-2.16, -15.99, 11.5], [2.16, -15.99, 11.51], [0.0, -14.09, 12.46], [-4.34, -14.09, 12.46], [2.17, -12.3, 13.44], [-2.17, -12.3, 13.44], [-4.34, -9.79, 14.31], [0.0, -9.79, 14.31], [0.0, -15.29, 15.19], [-4.34, -15.29, 15.19], [2.17, -13.5, 16.17], [-2.17, -13.5, 16.17], [-4.34, -11.72, 17.16], [0.0, -11.72, 17.16], [-2.17, -9.2, 18.03], [2.17, -9.2, 18.03], [2.17, -14.7, 18.9], [-2.17, -14.7, 18.9], [-4.33, -12.9, 19.96], [0.04, -12.89, 19.91], [-2.14, -11.11, 20.92], [2.22, -11.26, 21.08], [0.09, -8.75, 21.66], [-4.48, -8.65, 21.79], [-4.14, -14.16, 22.73], [0.09, -14.13, 22.55], [-1.99, -12.36, 23.68], [2.27, -12.73, 23.96], [0.72, -10.43, 25.13], [-4.09, -10.38, 24.59], [-1.54, -8.12, 24.69], [-5.15, -9.3, 38.02], [-4.44, -11.97, 37.38], [-3.46, -10.19, 36.01], [2.56, -11.08, 34.77], [3.28, -13.76, 33.67], [-4.44, -11.97, 32.52], [-5.17, -9.3, 31.35], [-4.52, -11.95, 30.2], [-3.38, -10.19, 29.14], [2.6, -11.03, 27.66], [3.12, -13.87, 26.75], [-4.08, -12.4, 25.77], [-3.22, -5.73, 38.02], [-2.51, -8.4, 37.38], [-1.53, -6.62, 36.01], [-4.2, -7.51, 34.77], [-3.48, -10.19, 33.67], [-2.51, -8.41, 32.52], [-3.24, -5.73, 31.35], [-2.35, -8.33, 30.21], [-1.25, -6.78, 28.8], [-4.11, -7.6, 28.03], [-3.4, -10.21, 26.81], [-4.71, -8.36, 25.64], [-1.29, -2.17, 38.02], [-0.57, -4.84, 37.38], [0.4, -3.05, 36.01], [-2.27, -3.95, 34.77], [-1.55, -6.62, 33.67], [-0.58, -4.84, 32.52], [-1.31, -2.17, 31.35], [-0.49, -4.99, 30.17], [0.36, -3.16, 28.96], [-2.41, -4.01, 28.2], [-1.5, -5.85, 26.63], [-2.55, -3.96, 25.59], [-3.71, -14.65, 38.02], [-7.33, -1.27, 37.38], [-2.02, -15.53, 36.01], [-0.34, -0.38, 34.77], [0.38, -3.06, 33.67], [-7.34, -1.28, 32.52], [-3.72, -14.65, 31.35], [-7.4, -1.34, 30.2], [-1.99, -15.5, 29.14], [-0.55, -0.5, 27.95], [-0.21, -3.55, 26.57], [-8.26, -1.27, 25.52], [-1.78, -11.08, 38.02], [-1.06, -13.75, 37.38], [-0.09, -11.97, 36.01], [-2.75, -12.86, 34.77], [-2.03, -15.54, 33.67], [-1.07, -13.76, 32.52], [-1.79, -11.08, 31.35], [-0.99, -13.68, 30.2], [0.03, -11.96, 28.91], [-2.77, -12.84, 28.03], [-2.56, -15.77, 26.89], [-3.94, -14.74, 25.18], [0.15, -7.51, 38.02], [0.87, -10.18, 37.38], [1.84, -8.4, 36.01], [-0.82, -9.3, 34.77], [-0.1, -11.97, 33.67], [0.87, -10.19, 32.52], [0.14, -7.52, 31.35], [0.93, -10.16, 30.19], [1.84, -8.33, 28.93], [-0.68, -9.4, 27.92], [-1.73, -13.86, 25.94], [-0.22, -12.12, 26.47], [-6.6, -3.95, 38.02], [-5.88, -6.62, 37.38], [-4.91, -4.84, 36.01], [1.11, -5.73, 34.77], [1.83, -8.41, 33.67], [-5.89, -6.63, 32.52], [-6.62, -3.95, 31.35], [-5.9, -6.54, 30.15], [-5.06, -4.81, 28.76], [1.34, -5.71, 27.35], [1.74, -8.55, 26.56], [-6.17, -6.7, 25.0], [-4.67, -0.38, 38.02], [-3.95, -3.05, 37.38], [-2.98, -1.27, 36.01], [-5.65, -2.16, 34.77], [-4.93, -4.84, 33.67], [-3.96, -3.06, 32.52], [-4.69, -0.39, 31.35], [-4.12, -3.06, 30.2], [-3.19, -1.17, 29.0], [-5.86, -2.08, 27.92], [-4.04, -5.96, 26.11], [-4.86, -3.75, 26.37], [1.6, -12.86, 38.02], [2.32, -15.53, 37.38], [3.29, -13.75, 36.01], [0.63, -14.64, 34.77], [-3.0, -1.28, 33.67], [2.31, -15.54, 32.52], [1.59, -12.87, 31.35], [2.24, -15.51, 30.2], [3.09, -13.66, 29.06], [0.54, -14.63, 27.68], [-3.14, -1.75, 26.71], [2.63, -15.89, 25.72]], "largest_force_eV_per_A": 0.027}, "notes_on_the_results": {"warnings": ["RbNdSe₂'s bare levels, and so the dipole, are those of its partly filled plane, and may be far from a real surface's. So may the line-up, where the crystals hardly bond.", "The joined cell has rearranged, moving an atom of Rb in RbNdSe₂ by 1.4 Å and an atom of Ni in ThNi₂ by 3.1 Å, and another search could end elsewhere.", "The crystals have begun to react or mix, and the values include that. These atoms have lost at least half of their shortest bonds to their own crystal, and are bonded to the other: 1 Se of RbNdSe₂ (from Nd to Ni).", "Alone, the slab of ThNi₂ has rearranged, moving an atom of Ni by 2.4 Å. Its bare levels are that slab's, and the work is measured against it."]}, "run_times": ["structure search with the learned potential PET-MAD and D3 (188 atoms): 599 s on 16 vCPUs (AMD EPYC).", "r²SCAN+rVV10 potentials and edges of a bulk crystal in our DFT code (4 atoms): 5 s on 16 vCPUs (AMD EPYC).", "HSE06 band edges of a bulk crystal in our DFT code (4 atoms): 32 s on 16 vCPUs (AMD EPYC).", "r²SCAN+rVV10 relaxation of a slab in our DFT code, 7 runs (80 to 188 atoms): 263 to 1,502 s each on 16 vCPUs (Intel Xeon).", "r²SCAN+rVV10 single point of a slab in our DFT code, 3 runs (188 atoms): 375 to 569 s each on 60 vCPUs (AMD EPYC, Intel Xeon).", "r²SCAN+rVV10 single point of a slab in our DFT code, 4 runs (80 to 108 atoms): 148 to 550 s each on 16 vCPUs (Intel Xeon)."]}